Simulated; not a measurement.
{"what": "One Ar atom of 75 eV hits bare monoclinic HfO₂(-111), along the normal, as an ion from a plasma would", "aimed_at": "a point 0.1 Å from the highest atom, which is O", "series": "Other records change one of the energy, the projectile, the angle, the aim and the surface.", "method": "Born–Oppenheimer dynamics on r²SCAN forces from plane-wave PAW DFT in VASP, at a cutoff of 400 eV, with the PAW files O_GW_new, Hf_sv_GW and Ar_GW, the Γ point, Gaussian smearing of 0.08 eV and no dipole correction. Our script moved the atoms by velocity Verlet, with a varying time step. The slab was relaxed in r²SCAN, to forces of 0.03 eV/Å, and starts at rest, with no thermal or zero-point motion. The Ar arrives as a neutral atom with 75 eV far from the surface, and stands for an ion that has been neutralised on its way in. The atoms at the slab's back are on weak springs, with friction and a mass of at least 16 daltons, so that they take up the shock as a deep solid would. Atoms over 4.6 Å to the side of the first contact have a weaker friction, which takes up what would have spread sideways, unless the projectile has touched them or they're off their sites. Spin-polarised states are tried as atoms come loose. They're also tried every 70 steps while a bond is broken. From 262 fs on, up to 32 more trials come every four steps while a recoil of B, C, N, O, S, Se, Mo or W that has been torn from its bonds has no moment, or has come back with a high spin (when a lower one is tried), and up to 20 of them every ten steps while a bond is broken and there's no spin. A torn recoil counts as loose. If a trial's state is lower, and the atom or group that gains the moment is loose, that gets the difference back as motion, having been pulled back by too high a state. Otherwise the difference is lost. Whatever comes clear of the slab is taken out of the cell, and its energy is corrected for the rest of its way by calculating it and the slab apart. The run ends 60 fs after the last atom had 1 eV or was on its way out, or at a limit of time or steps. It goes on for up to 510 fs after the hardest collision while a halogen, or a projectile heavier than He, is driven in and most of the energy is potential, since it may then rebound. If a bond has changed, an atom other than H is over 2 Å from its place, or the slab has gained or lost an atom, it's then relaxed with its back held, which is a sudden quench. Any fall to another spin state that VASP made by itself, between trials, counts in the total's error.", "surface": "The slab was cut from the bulk crystal, with 3 trilayers, of which the lowest is held. Its back is bare and relaxed. For this impact it was thickened by 3.2 Å of its crystal. The cell is Hf₄₈O₉₆, over 131 Å², and 12.0 Å thick. Here only 27 atoms count as its back, and the rest are free.", "known_errors": "This is one trajectory, and no yield or mean. The first collision changes smoothly with the aim and the energy, but what leaves and what damage stays can change wholly with a shift of a few tenths of an Å, as a real surface's vibrations would bring. The surface is undamaged, where one under a plasma is soon disordered. The electrons stay in their ground state, so an ion's neutralisation energy and any heating of the electrons are left out. Along the part of its path that lies no more than 1 Å outside the slab, Lindhard and Scharff's formula puts the projectile's loss to them at 1.2 eV (2% of its energy), which is only a rough guide for so slow an atom, and ignores the slab's gap, which should lessen it. The usual cells' sizes and frictions were tested with the learned potential NEP89 and a ZBL repulsion, on 780 impacts of Ar at 25 to 75 eV on 13 surfaces, against cells of about 800 to 1,500 atoms, which for the amorphous ones were wider but no deeper. The projectile's fate was the same in 97%, and the energy that it kept differed by a mean 0.4% of the impact's. Where either cell lost an atom off its top, both lost as many in about 70%. The counts of broken bonds differed by 28% of their mean. This sort of impact hasn't been checked against measurements.", "depths": "Depths count down from the host's top, which is the highest atom of its own elements in the slab at rest, outside any loose molecule, and are negative above that. Bonds are judged by distance.", "first_atoms_near_the_line_of_flight_in_r²SCAN": [{"atom": "O", "depth_Å": 0.0, "off_the_line_by_Å": 0.1, "bonded_to": "2 Hf", "its_shortest_bond_Å": 1.97, "Bader_charge_e": -1.19}, {"atom": "Hf", "depth_Å": 0.9, "off_the_line_by_Å": 1.82, "bonded_to": "6 O", "its_shortest_bond_Å": 1.97, "Bader_charge_e": 2.62}, {"atom": "Hf", "depth_Å": 1.43, "off_the_line_by_Å": 1.31, "bonded_to": "7 O", "its_shortest_bond_Å": 1.97, "Bader_charge_e": 2.62}, {"atom": "O", "depth_Å": 2.5, "off_the_line_by_Å": 0.69, "bonded_to": "3 Hf", "its_shortest_bond_Å": 2.0, "Bader_charge_e": -1.28}], "outcome_in_r²SCAN": "The Ar is reflected, and keeps 2.64 eV (3.5% of its energy). Knocked off the top: O. Once relaxed, atoms of the slab that have moved by over 1 Å: 2 O (the deepest began 2.5 Å beneath the host's top), of which 2 took a like atom's place. The furthest move is 5.51 Å. Bonds between its remaining atoms that are broken: 3 Hf–O. New ones: 5 Hf–O (2.05 to 2.23 Å).", "the_trajectory_in_r²SCAN": {"fs": 288, "steps": 195, "the_projectile's_greatest_depth_Å": 0.26, "its_closest_approaches_Å": {"Hf": 1.94, "O": 1.12}, "falls_to_a_lower_electronic_state": ["0.27 eV at 50 fs"], "what_came_clear": [{"what": "O", "through": "the top", "clear_after_fs": 96, "from_depths_Å": [2.0], "kinetic_energy_far_away_eV": 15.01, "degrees_from_the_normal": 28, "cost_of_the_rest_of_its_way_when_taken_out_eV": 0.83}, {"what": "Ar", "through": "the top", "clear_after_fs": 158, "kinetic_energy_far_away_eV": 2.64, "degrees_from_the_normal": 25, "turned_by_degrees": 155, "cost_of_the_rest_of_its_way_when_taken_out_eV": 0.02}], "greatest_kinetic_energy_of_one_of_the_slab's_atoms_eV": {"O": {"in_the_trajectory": 37.42, "from_a_head-on_collision_of_two_free_atoms": 61.26}, "Hf": {"in_the_trajectory": 6.98, "from_a_head-on_collision_of_two_free_atoms": 44.83}}, "where_the_energy_is_at_the_end_eV": {"the_motion_of_all_that_left": 17.65, "the_motion_of_all_that_stayed": 17.03, "potential_energy": 25.43, "taken_up_by_friction": 14.53, "lost_in_changes_of_electronic_state": 0.27, "lost_by_the_total's_error": 0.09}, "some_steps": {"columns": ["fs", "the projectile's depth, Å", "its kinetic energy, eV", "its nearest atom, Å", "the slab's kinetic energy, eV", "the potential energy, eV"], "rows": [[0.7, -3.32, 75.0, "O 3.32", 0.0, -0.01], [4.1, -2.67, 74.84, "O 2.67", 0.0, 0.16], [7.5, -2.02, 73.02, "O 2.03", 0.03, 1.92], [11.1, -1.38, 61.87, "O 1.45", 1.16, 11.93], [15.2, -0.74, 33.1, "O 1.12", 13.71, 28.21], [22.9, -0.11, 6.98, "O 1.97", 34.5, 33.33], [41.1, 0.24, 1.64, "Hf 2.25", 51.65, 21.5], [81.5, -0.68, 2.39, "O 2.71", 34.81, 35.91], [99.0, -1.23, 2.65, "O 3.11", 18.45, 35.99], [117.6, -1.83, 2.7, "O 3.51", 15.51, 37.84], [152.2, -2.96, 2.67, "O 4.06", 18.04, 32.97], [192.4, null, null, null, 16.9, 31.71], [273.5, null, null, null, 15.5, 27.94]]}}, "the_hardest_collision": {"about": "The step with the greatest force on the projectile, before anything had left. Its potential energy counts from the slab at rest and the projectile far away, and is a single point in each method on r²SCAN's structures.", "fs": 15.2, "depth_Å": -0.74, "nearest_atom": "O", "distance_Å": 1.12, "r²SCAN_force_eV_per_Å": 73.1, "the_projectile's_kinetic_energy_eV": 33.1, "potential_energy_eV": {"r²SCAN": 28.2, "r²SCAN+rVV10": 28.0, "PBEsol": 26.97, "RPBE": 28.78}, "the_methods'_spread": "1.81 eV, which is 2% of the impact's energy", "potential_energy_in_tests_eV": {"r²SCAN with a cutoff of 600 eV": 28.0}}, "afterwards": {"about": "The slab was relaxed in r²SCAN to forces of 0.06 eV/Å, which can leave a few tenths of an eV of strain. The lasting energy is that of this slab, and of each atom or group that was taken out, relaxed and at rest, over the untouched slab's and the free projectile's. The other methods' are single points on r²SCAN's structures.", "lasting_energy_eV (negative is downhill)": {"r²SCAN": 9.51, "r²SCAN+rVV10": 9.57, "PBEsol": 9.85, "RPBE": 9.11}, "methods_on_its_sign": "they agree", "starting_places_with_no_like_atom_within_1_Å": "1 O", "the_furthest_moves_of_over_1_Å": ["O from -0.68 0.08 -2.50 to -3.64 4.70 -1.98", "O from -0.09 -0.04 0.00 to -0.70 -0.02 -2.45"]}, "starting_structure": {"about": "36 atoms at and beneath the first contact, relaxed in r²SCAN. All places are in Cartesian Å, with x and y from the aim, and z from the host's top. The line of flight crosses x = y = 0 at z = 0.00.", "cell": [[11.87, 0.0, 0.0], [-4.945, 11.033, 0.0], [0.0, 0.0, 26.0]], "r²SCAN_gap_on_these_k-points_eV": 4.42, "atoms": ["O -0.09 -0.04 0.00", "O 2.85 -0.95 -0.44", "O -2.75 2.73 -0.44", "O -2.82 -1.03 -0.56", "O 3.44 2.65 -0.56", "Hf -1.61 0.84 -0.90", "Hf 3.99 -2.84 -0.90", "O -0.33 2.51 -0.96", "O -0.99 -4.84 -0.96", "O -0.20 -2.52 -1.17", "O 0.46 4.84 -1.17", "Hf -2.22 -3.09 -1.18", "Hf 4.04 0.58 -1.18", "Hf -1.56 4.26 -1.18", "Hf 1.00 -0.85 -1.43", "Hf 1.59 3.05 -1.48", "Hf 0.93 -4.31 -1.48", "Hf -4.68 -0.63 -1.48", "O 2.01 1.04 -1.97", "O -4.26 -2.64 -1.97", "O 2.15 -2.73 -2.18", "O -3.45 0.94 -2.18", "O -0.68 0.08 -2.50", "O -2.17 -3.45 -3.14", "O 4.10 0.22 -3.14", "O -1.51 3.90 -3.14", "O 1.20 2.98 -3.54", "O 1.34 -0.81 -3.76", "Hf 2.35 1.11 -4.08", "O -2.65 -0.95 -4.22", "Hf 1.85 -2.78 -4.30", "Hf -0.70 -0.36 -4.49", "O -1.83 1.46 -4.62", "Hf -0.56 3.04 -4.77", "O -0.22 -2.37 -5.07", "O 0.59 1.21 -5.28"]}, "run_times": ["r²SCAN relaxation in VASP (144 atoms): 2,528 s on 32 vCPUs (Intel Xeon).", "single points of a free atom or molecule in VASP, in several spin states (r²SCAN), 3 runs (1 atoms): 32 to 85 s each on 16 vCPUs (AMD EPYC, Intel Xeon).", "a leg of a r²SCAN trajectory in VASP, 11 runs (145 atoms): 5,261 to 14,901 s each on 32 vCPUs (AMD EPYC, Intel Xeon).", "r²SCAN relaxation in VASP, after an impact (143 atoms): 5,230 s on 32 vCPUs (AMD EPYC).", "single points in VASP (r²SCAN, r²SCAN+rVV10, PBEsol, RPBE), 3 runs (143 to 145 atoms): 798 to 1,152 s each on 32 vCPUs (AMD EPYC, Intel Xeon).", "single points of a free atom or molecule in VASP, in several spin states (r²SCAN, r²SCAN+rVV10, PBEsol, RPBE), 2 runs (1 atoms): 54 to 234 s each on 16 vCPUs (AMD EPYC).", "r²SCAN single point in VASP, with Bader's charges by critic2 (144 atoms): 340 s on 32 vCPUs (Intel Xeon).", "single point in VASP (r²SCAN), 2 runs (144 to 145 atoms): 375 to 686 s each on 32 vCPUs (AMD EPYC)."]}